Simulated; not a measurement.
{"property": "segregation of a dopant, solute or vacancy to a planar fault", "host": "Mo", "host_structure": "bcc", "fault": "top of the slip by 1/2[1 -1 1] on (1 1 0)", "guest": "Ge on a site of Mo", "series": ["Guests on sites of Mo at the top of the slip by 1/2[1 -1 1] on (1 1 0) in bcc Mo"], "definition": "A segregation energy is that of the cell with the guest at a site, less that with it at the reference, 10.1 Å from the fault's middle. A negative one means that the fault binds the guest. The crystal has slipped by 0.50 of the vector, where its energy is highest, so a negative one lowers the barrier to slip.", "method": "r²SCAN, with plane waves and PAW, in a fixed periodic cell of 120 sites, in which the faults lie 22 Å apart and the guest 8.9 Å from its images. The learned potential PET-MAD, which knows no charge, relaxed 15 starts, with the guest or its neighbours pushed off each site. r²SCAN relaxed every atom, from each ideal site, keeping each start's symmetry, with each atomic plane's centre held sideways. The plane waves faded out smoothly about a cutoff of 450 eV, with Gaussian smearing of 0.2 eV, and energies are taken to zero width. It was relaxed on 4×3×1 k-points, and its energy is on 7×6×2 (generalised). The DFT code's search for lower electronic states ran on each final structure, on the coarser mesh, and included magnetic ones. PBEsol and RPBE repeated the main sites as single points on r²SCAN's structures, at 300 and 300 eV. The structures were scaled by 0.993 for PBEsol and 1.008 for RPBE, which brings the pure host to that functional's own volume. There is no spin–orbit coupling, and no vibration or temperature. Neighbours are listed out to 3.33 Å, or to 1.22 times the nearest one's distance if that is more.", "known_errors": "These segregation energies haven't been checked against measurements. Wider or longer cells, or denser k-meshes, moved the energies of ten substitutional solutes in nonmagnetic elemental metals by 0.005 eV (5%) on average, and at most by 0.02. Larger cells weren't tried in compounds. A search with three times the starts and no symmetry changed one of 13 cases drawn at random, none of them an interstitial, by over 0.01 eV. That was Ni in TiN, by 0.06, which can leave its site in several directions. A metal's expansion is an estimate, corrected by the finer mesh's stress and a guessed stiffness, and can differ by 0.05 Å from its relaxed structure's.", "segregation_energy_on_the_site_nearest_the_fault's_middle_eV": {"r2SCAN": -0.732, "PBEsol": -0.689, "RPBE": -0.669}, "agreement": "The methods agree on the sign. They span 0.063, or 9% of their mean size.", "sites": [{"height_ang": -1.21, "segregation_energy_eV": {"r2SCAN": -0.732, "PBEsol": -0.689, "RPBE": -0.669}, "r2SCAN": {"without_the_guest": {"neighbours_ang": "2 Mo at 2.723, 4 Mo at 2.729, 2 Mo at 2.787, 2 Mo at 3.145, 2 Mo at 3.151", "bader_charge_e": -0.01}, "neighbours_ang": "1 Mo at 2.698, 1 Mo at 2.703, 2 Mo at 2.726, 1 Mo at 2.738, 1 Mo at 2.743, 2 Mo at 2.776, 2 Mo at 3.080, 1 Mo at 3.127, 1 Mo at 3.136", "move_off_the_site_ang": 0.05, "bader_charge_e": -0.6, "segregation_on_the_coarser_mesh_eV": -0.783}}, {"height_ang": -3.44, "segregation_energy_eV": {"r2SCAN": 0.073, "PBEsol": 0.089, "RPBE": 0.083}, "r2SCAN": {"without_the_guest": {"neighbours_ang": "4 Mo at 2.723, 4 Mo at 2.729, 4 Mo at 3.146, 2 Mo at 3.151", "bader_charge_e": 0.0}, "neighbours_ang": "5 Mo at 2.751, 1 Mo at 2.754, 2 Mo at 2.763, 2 Mo at 3.091, 2 Mo at 3.117, 2 Mo at 3.135", "move_off_the_site_ang": 0.0, "bader_charge_e": -0.58, "segregation_on_the_coarser_mesh_eV": 0.028}}, {"height_ang": -5.66, "segregation_energy_eV": {"r2SCAN": 0.019}, "r2SCAN": {"without_the_guest": {"neighbours_ang": "2 Mo at 2.723, 6 Mo at 2.729, 2 Mo at 3.146, 4 Mo at 3.152", "bader_charge_e": 0.0}, "neighbours_ang": "6 Mo at 2.753, 2 Mo at 2.758, 2 Mo at 3.110, 2 Mo at 3.117, 2 Mo at 3.132", "move_off_the_site_ang": 0.0, "bader_charge_e": -0.57, "segregation_on_the_coarser_mesh_eV": -0.001}}, {"height_ang": -7.89, "segregation_energy_eV": {"r2SCAN": -0.019}, "r2SCAN": {"without_the_guest": {"neighbours_ang": "8 Mo at 2.729, 6 Mo at 3.151", "bader_charge_e": 0.0}, "neighbours_ang": "4 Mo at 2.752, 4 Mo at 2.757, 3 Mo at 3.117, 1 Mo at 3.121, 2 Mo at 3.132", "move_off_the_site_ang": 0.0, "bader_charge_e": -0.57, "segregation_on_the_coarser_mesh_eV": -0.031}}, {"height_ang": -10.11, "role": "the reference", "stands_at_eV": 0.0, "r2SCAN": {"without_the_guest": {"neighbours_ang": "8 Mo at 2.729, 6 Mo at 3.151", "bader_charge_e": 0.0}, "neighbours_ang": "4 Mo at 2.754, 4 Mo at 2.757, 2 Mo at 3.117, 2 Mo at 3.120, 2 Mo at 3.132", "move_off_the_site_ang": 0.0, "bader_charge_e": -0.57}}], "change_in_the_fault's_energy_for_each_percent_of_those_sites_mJ_per_m2": {"about": "It's an estimate for dilute guests spread at random, with no segregation. One part sums the energies on the 6 atomic planes of Mo nearest the fault, and is uncertain by about 2.6, from the reference alone. The other is from the fault's own stress, as each per cent changes the lattice by −0.031%, taken as alike along all axes.", "r2SCAN": -29.9, "its_parts": {"from_the_sites": -29.2, "from_the_lattice": -0.7}}, "relaxation_volume_at_the_reference_from_the_cell's_pressure_r2SCAN_ang3": -1.5, "clean_fault_r2SCAN": {"energy_mJ_per_m2": 1555, "expansion_along_the_normal_ang": 0.18, "volume_for_each_site_ang3": 15.77}, "perfect_crystal_r2SCAN": {"space_group": "Im-3m (229)", "unstrained_cell_to_which_the_indices_refer": {"a_ang": 3.151, "b_ang": 3.151, "c_ang": 3.151, "alpha": 90.0, "beta": 90.0, "gamma": 90.0}, "bulk_modulus_at_fixed_shape_and_sites_GPa": 272}, "structures_r2SCAN": {"about": "The atoms are those nearest the guest, in Å from it, with z along the fault's normal.", "cell_ang": [[7.277, -5.145, 0.0], [1.819, 10.291, 0.0], [0.455, -1.286, 22.457]], "at_a_height_of_-1.21_ang": ["Ge 0.000 0.000 0.000", "Mo 0.906 1.302 -2.183", "Mo -0.913 -1.308 -2.182", "Mo 2.724 -0.005 0.061", "Mo -2.726 -0.003 0.066", "Mo 1.331 -0.045 2.393", "Mo -1.342 0.046 2.392", "Mo -0.927 2.614 0.054", "Mo 0.921 -2.619 0.054", "Mo 1.801 -1.276 -2.148", "Mo -1.806 1.272 -2.147", "Mo 1.794 2.560 0.051", "Mo -1.803 -2.565 0.051", "Mo 0.472 2.624 2.510", "Mo -0.479 -2.627 2.509", "Mo 2.270 -2.570 2.474", "Mo -2.278 2.570 2.473", "Mo -0.003 -0.002 -4.397", "Mo 3.641 1.284 -2.166", "Mo -0.011 3.865 -2.169", "Mo 0.004 -3.868 -2.168", "Mo -3.648 -1.287 -2.166", "Mo 3.635 -2.576 0.040", "Mo 4.080 0.014 2.475", "Mo 3.179 2.564 2.480", "Mo -3.182 -2.574 2.482", "Mo -0.456 1.277 4.678", "Mo 0.449 -1.281 4.680"], "at_the_reference": ["Ge 0.000 0.000 0.000", "Mo 0.917 1.299 -2.246", "Mo -0.921 -1.302 -2.246", "Mo 2.755 -0.002 0.003", "Mo 0.918 1.298 2.250", "Mo -0.922 2.597 0.006", "Mo 0.919 -2.598 0.004", "Mo -2.757 0.000 0.004", "Mo -0.921 -1.300 2.252", "Mo -1.800 1.272 -2.201", "Mo 1.800 -1.276 -2.203", "Mo 1.798 -1.275 2.208", "Mo -1.800 1.273 2.208", "Mo 1.807 2.556 0.004", "Mo -1.808 -2.560 0.005", "Mo -0.001 -0.002 -4.455", "Mo 3.637 -2.574 0.005", "Mo -0.005 3.865 -2.222", "Mo 3.645 1.284 -2.224", "Mo -3.646 -1.286 -2.223", "Mo 0.005 -3.867 -2.223", "Mo 3.646 1.283 2.230", "Mo -0.006 3.865 2.230", "Mo 0.005 -3.868 2.229", "Mo -3.647 -1.286 2.230", "Mo -0.002 -0.001 4.465"]}, "run_times": ["r²SCAN relaxation of the perfect crystal, in the DFT code (1 atoms): 13 s on 8 vCPUs (AMD EPYC).", "r²SCAN single points of the perfect crystal, in the DFT code (10 atoms): 82 s on 8 vCPUs (AMD EPYC).", "r²SCAN relaxations and single points along a slip, in the DFT code (10 atoms): 1,217 s on 16 vCPUs (AMD EPYC).", "a search of a guest's sites and forms on the learned potential PET-MAD (120 atoms): 29 s on 16 vCPUs (AMD EPYC).", "r²SCAN runs of the wide cell without a guest, in the DFT code, 2 runs (120 atoms): 408 to 1,211 s each on 16 vCPUs (AMD EPYC).", "r²SCAN relaxation and single point of a guest at one site, in the DFT code, 5 runs (120 atoms): 2,340 to 2,707 s each on 16 vCPUs (AMD EPYC, Intel Xeon).", "PBEsol search for the perfect crystal's volume, in the DFT code (1 atoms): 5 s on 8 vCPUs (AMD EPYC).", "PBEsol single points on r²SCAN's structures, in the DFT code, 3 runs (120 atoms): 600 to 682 s each on 16 vCPUs (AMD EPYC).", "RPBE search for the perfect crystal's volume, in the DFT code (1 atoms): 6 s on 8 vCPUs (AMD EPYC).", "RPBE single points on r²SCAN's structures, in the DFT code, 3 runs (120 atoms): 583 to 704 s each on 16 vCPUs (AMD EPYC, Intel Xeon)."]}